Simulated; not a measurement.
{"property": "local vibrational modes of a defect", "host": "4H-SiC", "formula": "SiC", "defect": "an interstitial Si", "symbol": "Si_i", "charge": "-2", "space_group_of_the_host": "P6_3mc", "series": ["Local modes of an interstitial atom in 4H-SiC", "Local modes of Si_i in 4H-SiC, by charge", "Local modes of Si_i(-2) across hosts"], "method": "Every value is calculated by DFT, and not measured, in the plane-wave PAW program VASP 6.6.1, and is in the meta-GGA r²SCAN unless it's under another method's name. The cell has 96 sites, on the lattice of r²SCAN in our DFT code, with one mean-value k-point, a cutoff of 500 eV and the PAW files C_GW_new and Si. Its charge has a uniform background, and its forces no correction for that. Each run began with a rough one in PBEsol, from neutral atoms, whose mismatch in charge can set off a BRMIX warning there. The form and spin that it starts from were the lowest at this charge in HSE06, in a search of many sites, shapes and spins in our DFT code, in which this charge is stable for some Fermi levels. That leaves out states whose carrier spreads into the host's bands. Such a search misses a lower form in about 4% of cases. r²SCAN relaxed that start, and moved the light atom (Si#1) by ±0.02 Å along three axes. The other force constants began as the perfect supercell's in r²SCAN, with guessed springs for new bonds. Those that a local mode needs were then calculated, by further moves along it, until at least 95% of it lay along calculated moves. That analysis is by our own code. To compare methods, the screened hybrid HSE06 and the GGAs PBEsol and RPBE were each set to relax the defect in that cell, and to move it there along the highest of those modes, up to three (only the highest of a degenerate set), allowing for a small change in their shape. As a check, r²SCAN did the same in a larger cell, of 160 sites. All keep that one lattice. Each method's own would change its values. There is no dispersion term, spin–orbit coupling, temperature or zero-point expansion of the lattice.", "lab_check": "For modes of heavier atoms, r²SCAN passed a check against 45 measured lines in semiconductors, with none in an oxide. It found no mode for one. Its harmonic values of the rest were 2.0% off on average and 9% at worst, and its changes between defects in one host were 8% off, with the right sign in 269 of the 270 that were over 3%. HSE06 was about 2% off, and PBEsol and RPBE 3 to 4% too low. Over both H and heavier atoms, 45 isotope shifts were 4.6% off. Most of the measured lines were read in abstracts, reviews and tables, and no mode in a gap of the host's bands was among them.", "known_error": "In 95 defects in oxides, nitrides and other crystals with wide gaps, a cell of about twice this size changed local modes by 0.5% on average and 2.6% at most, but for one that relaxed otherwise. A 2×2×2 k-mesh changed those of about 120 defects by 0.2% on average and 3% at most. Harder PAW files at 950 eV changed 115 defects' modes by 0.5% on average and 7% at most. Moving every atom changed three defects' by at most 0.2%. A mode near a band's edge can count as local in one cell and not in another, and one can be missed if it's weakly localised, above all in a gap, or if it lies mostly on a displaced neighbour. Under 1,000 cm⁻¹ HSE06's values, which come from its forces, are now and then rough. ", "definitions": "A local mode here lies outside the perfect crystal's phonon bands (over 1% above their top, or in a gap and 2.5% clear of them), and has at least 30% of its kinetic energy on the light atoms and their neighbours. The defect's other atoms may have modes of their own, which are given apart, and only where they were calculated and lie over 2% above the bands. The point group is that of the atoms within about 3 Å of the defect, to 0.05 Å. Modes that it makes degenerate are given as one, at their mean, since the cell's shape and its k-points can split them, and can lower the point group too. Wavenumbers are harmonic unless they're called anharmonic, and are for each element's commonest isotope. Whether a mode shows in infrared absorption or Raman scattering isn't calculated. A light atom's force constants and own wavenumbers are with every other atom held, along its three principal axes, and aren't lines of a spectrum. Its quartiles are those of the wavenumbers among which its kinetic energy along that axis is shared once all atoms move. Inside the host's bands these are rough, since they rest mostly on the perfect crystal's force constants, and are no sharp lines. A small v is a vacancy.", "notes": ["In the search this charge was stable over less than 0.15 eV of Fermi levels in HSE06 and not stable in r²SCAN, so it may not occur in equilibrium.", "The partly guessed force constants suggest a further mode above the host's bands, on the defect's other atoms, and higher than the local modes. It wasn't calculated, and may be false.", "It may have further local modes, whose calculation didn't settle."], "structure_in_r²SCAN": {"shape": "One Si lies between the sites, with 2 C at 1.82 to 1.87 Å and 4 Si at 2.03 to 2.61 Å. One Si lies between the sites, with 2 C at 1.82 to 1.89 Å and 4 Si at 2.03 to 2.57 Å. A 4-fold site of Si is empty, 1.04 Å from the Si and 1.08 Å from the Si. Those two atoms are 2.03 Å apart.", "point_group": "C1", "atoms_Å": {"Si#1": "0.000 0.000 0.000", "C#2": "0.838 -1.508 -0.594", "C#3": "-0.974 1.484 -0.658", "Si#4": "1.374 1.327 0.700", "Si#5": "-0.695 -2.245 0.177", "Si#6": "-2.309 0.544 0.171", "Si#7": "-0.581 -0.316 2.481", "Si#8": "-0.699 1.452 -2.428", "C#9": "2.739 1.585 -0.470", "C#10": "-2.138 4.059 -0.435", "C#11": "1.080 0.622 2.411"}, "largest_force_left_eV/Å": 0.007}, "electrons_in_r²SCAN": {"net_spin_μB": 0, "least_gap_within_one_spin_at_the_k_point_eV": 1.4, "energies_of_other_net_spins_above_it_unrelaxed_eV": {"2 μB": 1.44}}, "top_of_the_host's_phonon_bands_in_r²SCAN": "956 cm⁻¹, from the force constants of a perfect cell of 160 sites. Those lack the long-range field of the longest longitudinal optical waves, which may lie higher, or in a gap. Without that field a gap among the optical bands can also close, and a mode in it then isn't listed.", "local_modes": [{"r²SCAN_wavenumber_cm⁻¹": 976, "degeneracy": 1, "lies": "2% above the host's phonon bands, but so near them that the longest longitudinal optical waves, which the cell lacks, may reach it", "motion": "It's mostly a motion of other atoms, with under a tenth of its kinetic energy on Si#1.", "shares_of_its_kinetic_energy": {"C#3": 0.46, "C#9": 0.08, "C#11": 0.08, "Si#8": 0.07, "C#2": 0.05, "Si#6": 0.03}, "moves_for_a_longest_of_1": {"Si#1": "0.05 0.03 0.07", "C#2": "0.12 -0.02 -0.32", "C#3": "0.27 0.15 -0.95", "Si#4": "-0.10 -0.04 0.03", "Si#6": "-0.11 -0.05 0.10", "Si#8": "-0.06 0.00 0.25", "C#9": "0.31 -0.16 -0.25", "C#10": "0.01 0.01 -0.10", "C#11": "0.29 -0.28 0.05"}, "changes_of_bonds_with_those_moves": {"Si#1–C#2": 0.2, "Si#1–C#3": 0.33, "Si#1–Si#4": -0.16, "Si#1–Si#6": 0.14}, "isotopes_in_r²SCAN": [{"change": "¹³C in place of ¹²C at C#3", "no_value": "It then mixes with other modes, or no longer counts as local."}], "by_method_cm⁻¹": {"r²SCAN": 976, "HSE06": 983, "PBEsol": 949, "RPBE": 958, "r²SCAN in the larger cell": 982}, "methods'_range_as_%_of_their_mean": 3.5}, {"r²SCAN_wavenumber_cm⁻¹": 968, "degeneracy": 1, "lies": "1% above the host's phonon bands, but so near them that the longest longitudinal optical waves, which the cell lacks, may reach it", "motion": "It's mostly a motion of other atoms, with under a tenth of its kinetic energy on Si#1.", "shares_of_its_kinetic_energy": {"C#9": 0.32, "C#3": 0.14, "C#2": 0.13, "Si#4": 0.08, "Si#1": 0.05}, "moves_for_a_longest_of_1": {"Si#1": "-0.03 0.26 0.07", "C#2": "0.52 -0.30 -0.24", "C#3": "-0.14 -0.18 0.63", "Si#4": "-0.28 -0.13 0.13", "Si#5": "-0.07 -0.08 0.03", "Si#6": "0.12 0.03 -0.05", "Si#8": "0.02 0.02 -0.14", "C#9": "0.79 -0.41 -0.46", "C#10": "-0.12 0.04 0.06", "C#11": "0.03 0.04 -0.10"}, "changes_of_bonds_with_those_moves": {"Si#1–C#2": 0.82, "Si#1–C#3": -0.48, "Si#1–Si#4": -0.4, "Si#1–Si#5": 0.33, "Si#1–Si#6": -0.21}, "isotopes_in_r²SCAN": [{"change": "³⁰Si in place of ²⁸Si at Si#1", "wavenumber_cm⁻¹": 966, "shift_cm⁻¹": -1.5}, {"change": "¹³C in place of ¹²C at C#9", "no_value": "It then mixes with other modes, or no longer counts as local."}], "by_method_cm⁻¹": {"r²SCAN": 968, "HSE06": 975, "PBEsol": 946, "RPBE": 954, "r²SCAN in the larger cell": 965}, "methods'_range_as_%_of_their_mean": 2.9}, {"r²SCAN_wavenumber_cm⁻¹": 713, "degeneracy": 1, "lies": "in the gap between the host's phonon bands, from 627 to 740 cm⁻¹", "shares_of_its_kinetic_energy": {"C#2": 0.26, "C#3": 0.12, "Si#1": 0.11, "C#11": 0.11, "Si#4": 0.07, "Si#5": 0.04, "C#9": 0.03}, "moves_for_a_longest_of_1": {"Si#1": "0.39 -0.16 0.00", "C#2": "0.58 0.79 0.17", "C#3": "-0.61 0.26 -0.10", "Si#4": "-0.04 -0.17 -0.30", "Si#5": "-0.20 -0.14 0.06", "Si#6": "0.05 0.03 -0.01", "C#9": "-0.19 -0.23 -0.13", "C#10": "0.07 0.05 0.01", "C#11": "-0.06 0.14 0.62"}, "changes_of_bonds_with_those_moves": {"Si#1–C#2": -0.75, "Si#1–C#3": 0.88, "Si#1–Si#4": -0.4, "Si#1–Si#5": 0.16, "Si#1–Si#6": 0.38}, "isotopes_in_r²SCAN": [{"change": "³⁰Si in place of ²⁸Si at Si#1", "wavenumber_cm⁻¹": 711, "shift_cm⁻¹": -2.7}, {"change": "¹³C in place of ¹²C at C#2", "wavenumber_cm⁻¹": 704, "shift_cm⁻¹": -9.7}], "by_method_cm⁻¹": {"r²SCAN": 713, "HSE06": 721, "PBEsol": 696, "RPBE": 701, "r²SCAN in the larger cell": 704}, "methods'_range_as_%_of_their_mean": 3.5}, {"r²SCAN_wavenumber_cm⁻¹": 659, "degeneracy": 1, "lies": "in the gap between the host's phonon bands, from 627 to 740 cm⁻¹", "motion": "It's mostly a motion of other atoms, with under a tenth of its kinetic energy on Si#1.", "shares_of_its_kinetic_energy": {"C#10": 0.31, "C#3": 0.18, "C#2": 0.06, "Si#1": 0.05, "Si#5": 0.04}, "moves_for_a_longest_of_1": {"Si#1": "0.11 -0.15 0.18", "C#2": "-0.09 -0.41 -0.10", "C#3": "-0.58 0.49 -0.09", "Si#5": "0.15 0.17 -0.05", "Si#6": "0.06 -0.03 -0.02", "Si#7": "0.01 0.00 -0.09", "Si#8": "0.02 0.01 -0.09", "C#9": "0.03 0.11 0.03", "C#10": "-0.78 0.47 -0.41", "C#11": "-0.09 -0.03 0.15"}, "changes_of_bonds_with_those_moves": {"Si#1–C#2": 0.21, "Si#1–C#3": 0.95, "Si#1–Si#5": -0.33, "Si#1–Si#7": -0.25}, "isotopes_in_r²SCAN": [{"change": "³⁰Si in place of ²⁸Si at Si#1", "wavenumber_cm⁻¹": 658, "shift_cm⁻¹": -1.1}]}], "light_atoms_in_r²SCAN": [{"atom": "Si#1", "neighbours_Å": {"C#2": 1.824, "C#3": 1.893, "Si#4": 2.034, "Si#5": 2.357, "Si#6": 2.378, "Si#7": 2.567}, "principal_axes": [{"axis": "-0.37 -0.88 -0.30", "force_constant_eV/Å²": 40.1, "own_wavenumber_cm⁻¹": 625, "quartiles_cm⁻¹": [260, 600, 800]}, {"axis": "-0.90 0.42 -0.09", "force_constant_eV/Å²": 27.3, "own_wavenumber_cm⁻¹": 515, "quartiles_cm⁻¹": [240, 390, 710]}, {"axis": "-0.21 -0.23 0.95", "force_constant_eV/Å²": 13.3, "own_wavenumber_cm⁻¹": 359, "quartiles_cm⁻¹": [220, 280, 370]}]}], "bonds_by_method_Å": {"mean from Si#1 to C#2 and C#3": {"r²SCAN": 1.859, "HSE06": 1.858, "PBEsol": 1.861, "RPBE": 1.863, "r²SCAN in the larger cell": 1.865}}, "host_crystal": {"primitive_cell_Å": ["3.0779 0.0000 0.0000", "-1.5390 2.6655 0.0000", "0.0000 0.0000 10.0772"], "supercell_matrices": {"96 sites": [[4, 2, 0], [-2, 2, 0], [1, 2, 1]]}}, "run_times": ["r²SCAN relaxation, force constants and local modes, in VASP, in the small cell (97 atoms): 2,870 s on 16 vCPUs (AMD EPYC).", "HSE06 relaxation and displacements, in VASP, in the small cell (97 atoms): 1,330 s on 32 vCPUs (AMD EPYC).", "PBEsol relaxation and displacements, in VASP, in the small cell (97 atoms): 347 s on 16 vCPUs (AMD EPYC).", "RPBE relaxation and displacements, in VASP, in the small cell (97 atoms): 349 s on 16 vCPUs (AMD EPYC).", "r²SCAN relaxation and displacements, in VASP, in the main cell (161 atoms): 4,032 s on 16 vCPUs (Intel Xeon).", "r²SCAN single point at another spin, in VASP, in the small cell (97 atoms): 146 s on 16 vCPUs (AMD EPYC)."]}